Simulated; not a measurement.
{"series": "The (42-63) twin boundary in WC type crystals", "what_changes": "the crystal", "about": "These values are gathered from the members' own records, and the series may have further members that aren't given here. A pair of members is compared in the methods that have both. The methods disagree on it if two put it in opposite orders, each by more than any stated margin, and it's otherwise too close to tell if one is within that margin. Signs are counted likewise. A percentage is null where the mean size is within the margin. Agreement between methods doesn't show that they're right.", "quantities": [{"quantity": "the boundary's energy, in J/m²", "methods_and_checks": ["DFT at 0 K in the DFT code, on the lowest form that a search with potentials found, but for any that was set aside. r²SCAN relaxed it, and PBEsol and RPBE are single points, scaled to their own bulk volumes. The boundary has the crystal's own composition. The parted faces keep the boundary's repeat, with no larger reconstruction, and may keep part of the boundary. A larger repeat or a further search may find a weaker cut. Our energies of conducting compounds' boundaries have no lab check, as we found no usable measurement."], "members": [{"member": "MoP", "r²SCAN": 1.934, "PBEsol": 1.957, "RPBE": 1.744}, {"member": "TaN", "note": "Few or none of the search's random starts led straight to this form, so a lower one may well exist.", "r²SCAN": 3.22, "PBEsol": 3.187, "RPBE": 2.737}], "agreement": {"margin": 0.02, "all methods": {"on_each_member's_sign": {"agree": 2, "disagree": 0}, "on_each_pair's_order": {"agree": 1, "disagree": 0}}, "PBEsol against r²SCAN": {"on_each_member's_sign": {"agree": 2, "disagree": 0}, "on_each_pair's_order": {"agree": 1, "disagree": 0}, "mean_difference": -0.005, "mean_absolute_difference_as_percent_of_the_mean_size": 1.1, "mean_absolute_difference_in_changes_between_members_as_percent_of_their_mean_size": 4.4}, "RPBE against r²SCAN": {"on_each_member's_sign": {"agree": 2, "disagree": 0}, "on_each_pair's_order": {"agree": 1, "disagree": 0}, "mean_difference": -0.337, "mean_absolute_difference_as_percent_of_the_mean_size": 13.1, "mean_absolute_difference_in_changes_between_members_as_percent_of_their_mean_size": 22.8}}}, {"quantity": "the work of separation, in J/m²", "methods_and_checks": ["DFT at 0 K in the DFT code, on the lowest form that a search with potentials found, but for any that was set aside. r²SCAN relaxed it, and PBEsol and RPBE are single points, scaled to their own bulk volumes. The boundary has the crystal's own composition. The parted faces keep the boundary's repeat, with no larger reconstruction, and may keep part of the boundary. A larger repeat or a further search may find a weaker cut. Our energies of conducting compounds' boundaries have no lab check, as we found no usable measurement."], "members": [{"member": "MoP", "r²SCAN": 2.89, "PBEsol": 3.3, "RPBE": 2.39}, {"member": "TaN", "note": "Few or none of the search's random starts led straight to this form, so a lower one may well exist.", "r²SCAN": 3.74, "PBEsol": 4.08, "RPBE": 2.94}], "agreement": {"margin": 0.04, "all methods": {"on_each_member's_sign": {"agree": 2, "disagree": 0}, "on_each_pair's_order": {"agree": 1, "disagree": 0}}, "PBEsol against r²SCAN": {"on_each_member's_sign": {"agree": 2, "disagree": 0}, "on_each_pair's_order": {"agree": 1, "disagree": 0}, "mean_difference": 0.375, "mean_absolute_difference_as_percent_of_the_mean_size": 11.3, "mean_absolute_difference_in_changes_between_members_as_percent_of_their_mean_size": 8.2}, "RPBE against r²SCAN": {"on_each_member's_sign": {"agree": 2, "disagree": 0}, "on_each_pair's_order": {"agree": 1, "disagree": 0}, "mean_difference": -0.65, "mean_absolute_difference_as_percent_of_the_mean_size": 19.6, "mean_absolute_difference_in_changes_between_members_as_percent_of_their_mean_size": 35.3}}}, {"quantity": "the excess volume, in Å³/Å²", "methods_and_checks": ["DFT at 0 K in the DFT code, on the lowest form that a search with potentials found, but for any that was set aside. r²SCAN relaxed it, and PBEsol and RPBE are single points, scaled to their own bulk volumes. The boundary has the crystal's own composition. The parted faces keep the boundary's repeat, with no larger reconstruction, and may keep part of the boundary. A larger repeat or a further search may find a weaker cut. Our energies of conducting compounds' boundaries have no lab check, as we found no usable measurement."], "members": [{"member": "MoP", "r²SCAN": 0.28}, {"member": "TaN", "note": "Few or none of the search's random starts led straight to this form, so a lower one may well exist.", "r²SCAN": 0.53}]}]}